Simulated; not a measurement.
{"film": "amorphous Ga–Sn–Zn oxide (Ga:Sn:Zn = 1:2:4)", "defect": "an oxygen vacancy", "series": "Oxygen vacancies in amorphous Ga–Sn–Zn oxide (Ga:Sn:Zn = 1:2:4), from site to site", "method": "Plane-wave PAW DFT in our DFT code, at the one k-point (¼, ¼, ¼) and at the film's own fixed lattice. r²SCAN found the structures, with the middle of a smooth cutoff at 330 eV in the searches and then at 540 eV. HSE06, DD-PBE0 and HISS are single points at those structures, at 510 eV. DD-PBE0 has 1/ε∞ = 0.275 of exact exchange, by the film's calculated ε∞, and HISS is a double range-separated hybrid. An even number of electrons was relaxed without spin, and then tested for a lower magnetic state in r²SCAN, but in the hybrids only at saddles with a narrow gap. \"HSE06, relaxed\" is no single point, but has each structure converged again in HSE06. At each charge DFT relaxed starting structures about the site, and for a full shell that stayed there a learned potential proposed more. The lowest form at the site was taken, which needn't be the lowest in the cell. Where hops were searched, it then settled, step by step, into any lower minimum that it reaches with its electrons kept, either over less than 0.2 eV or, if that minimum is no hop away, by a way no higher than its lowest hop. Values are for the settled form unless they say otherwise. A vacancy lies at that O site of the perfect film which is left over when all O are matched to those by the least movement, so it can move while trapped electrons stay on some of the same metals. An ionised one often settles at another site, and its main level then includes that move. Annealing, which wasn't done, would let an ionised one find lower sites and the glass close up further about it, and so raise its levels. Where no other start held two electrons, some moved metals or an O by 1 to 3 Å to make room for them, and how fast such a form arises is unknown. A hop moves an O or H by over 1.5 Å to another site, or changes what an H is bonded to. It keeps any trapped electrons at every minimum and saddle on its way, and in r²SCAN has a barrier back of at least 0.15 eV. Its barrier is r²SCAN's highest saddle over the start, with no zero-point energy or correction for images. Where it has several, those within 0.1 eV of that one were tested too, and some lower ones, as where its prefactor is large. Its rate adds the waiting time over any of them that lengthens the wait by a quarter or more in some method. An untested one may still be the slowest. A rate is along that one way, and counts no time in any minimum but the start. A hop's end may fall further. A single hop may be undone, so these aren't the activation energies of diffusion. Climbing-image nudged elastic bands (NEBs) ran towards the likeliest neighbouring minima. A saddle was sought at each hump, and any that converged was relaxed down both sides, until saddles, or NEBs with no hump, joined the two ends, or a few rounds had run. The lowest hops found are given, with each sort of end in turn. Rates are from harmonic transition-state theory with quantum modes and no thermal expansion, times Skodje and Truhlar's tunnelling factor for a parabolic barrier. A prefactor is one saddle's rate divided by exp(−barrier/kT), so it includes the zero-point energy, which the barrier leaves out. Every method's rate has r²SCAN's prefactor, in which any other mode within 15 cm⁻¹ of zero counts as 15. The modes are the whole cell's, at the lower cutoff. Structures and charges are r²SCAN's. A metal counts as bonded to O and to H within 2.35 and 2.2 Å for Ga, 2.6 and 2.35 Å for Sn and 2.5 and 2.25 Å for Zn. A bond to O is broken or made if it passes that by 0.15 Å on both sides. Coordinates are in Å from the O, the vacant site, the H or the middle of two H.", "film's_making": "The film is modelled by 6 cubic and periodic cells of 165 atoms, with no surface and no hydrogen of their own. They're fully oxidised (Ga at +3, Sn at +4, Zn at +2), so no cation dopes them, and they have no carriers. A learned potential cooled each from a melt, at 30 K/ps from 1,900 to 700 K, at no pressure. Its cations began mixed at random, and cells so small can't show whether they would separate. r²SCAN relaxed the cells to zero pressure, though a cube keeps a shear stress, mostly of 1 to 2 GPa, and aged them: it put a vacancy (neutral, and +2) or a proton at each O, or a hydride beside each metal atom, relaxed, undid that and relaxed again, and kept forms that were over 0.04 eV lower with no O–O or metal–metal bond. A wider search can still find lower ones. A sputtered or ALD film isn't made so, and its structure may differ.", "known_errors": "A random sample of defects was repeated, across some tens of amorphous oxides of In or Sn with various other cations. At the same structures, 55 r²SCAN barriers differed in VASP by 0.04 eV (root mean square; 5% of their mean). Against the RPA at the same structures, 227 barriers differed by 14% of their mean in r²SCAN, 8% in HSE06, 7% in DD-PBE0 and 18% in HISS (root mean squares). On average r²SCAN's were 7% lower, and HISS's 7% higher. The following tests are of the same methods in amorphous In–Ga–Zn oxides, and not in this film. At 34 sites r²SCAN's search was repeated with twice the effort and another seed. Of their 50 lowest barriers, 37 stayed within 0.05 eV. The rest moved by a median of 24%, and three several-fold, mostly as the defect began in another form. At the full cutoff and with opposite finite differences, 12 hops' r²SCAN prefactors moved by 0.08 of a decade (root mean square; 20%), but the harmonic approximation itself wasn't tested. Converged again in cells eight times as large, in r²SCAN at the lower cutoff, 61 barriers moved by 0.10 eV (root mean square; 12% of their mean), and most where the defect rearranges the film widely. Nine more had saddles whose filled level lay over r²SCAN's conduction edge or within 0.3 eV of it, and at least four of those ionised. Even with their electrons kept at the defect, the nine fell by 25% on average (17% in HSE06 at those structures), and two by over 75%. ", "lab_check": "Nothing that this method gives for defects in this film has been checked against measurements. Against six measured amorphous oxides with Sn or Mg, HSE06's gaps were on average 31% too narrow, and HISS's and DD-PBE0's 12 and 15% off (root mean squares). What follows is of the same method in oxides of In, Ga and Zn alone. We found no measured barrier or rate that is known to be this defect's, so these values are unchecked. Models of films' anneals and transistors' drift that were built on like calculations have missed their tests against measurements.", "cell": {"atoms": "Ga10 Sn20 Zn40 O95", "side_Å": 12.68, "film's_density_g/cm³": 5.86}, "site": "cell 1, site 114 (GaSnZn2), an O that was chosen at random, apart from its cell's others", "charges": [{"charge": "+2", "start": {"vacant_O_site_in_the_perfect_film": {"its_metals_(and_how_many_O_each_has)": "Ga at 1.87 Å (4 O), Zn at 1.97 Å (4 O), Sn at 2.11 Å (6 O), Zn at 2.30 Å (5 O)", "Bader_charge_e": -1.31, "electron's_potential_energy_over_the_mean_at_O_eV": -0.28}}, "search": "14 relaxations at neighbouring places, 31 NEBs and 35 saddles", "hops": [{"hop": "the vacancy moves", "saddles_on_the_way": 3, "at_the_highest": "a rearrangement on the way", "film's_change": {"furthest_move": "O by 2.40 Å", "move_over_0.5_Å": "4 O, 1 Zn and 1 Ga", "bonds_broken": "1 Ga–O, 1 Sn–O and 4 Zn–O", "bonds_made": "2 Ga–O, 1 Sn–O and 3 Zn–O"}, "saddle": {"its_unstable_mode_moves_most": "O", "moving_O's_metals": "Ga at 1.82 Å (4 O), Ga at 1.89 Å (4 O)", "atoms_within_3.5_Å_of_the_moving_O_xyz": "O 0.00 0.00 0.00; Ga 0.65 -1.68 0.32; Ga -1.02 0.64 1.46; Zn 0.80 1.42 -1.90; O -1.11 1.88 -1.25; O 1.83 -1.01 1.73; Sn -2.44 0.30 -1.16; O -2.66 0.13 0.84; O -0.86 -2.67 0.44; Sn 2.70 0.56 0.92; O 2.59 0.97 -0.94; O -0.85 2.43 1.62; O -0.96 -0.31 3.03; O 1.97 -2.54 -0.54", "imaginary_wavenumber_cm⁻¹": 105}, "end": {"metals_about_the_emptied_site": "SnZn2"}, "end_over_the_start_eV": {"r²SCAN": -1.57, "HSE06": -1.64, "DD-PBE0": -1.65, "HISS": -1.74, "HSE06, relaxed": -1.63}, "barrier_eV": {"r²SCAN": 0.45, "HSE06": 0.41, "DD-PBE0": 0.39, "HISS": 0.3, "HSE06, relaxed": 0.41}, "barrier's_range_across_methods": {"eV": 0.15, "percent_of_their_mean": 37}, "zero-point_change_eV": 0.04, "other_saddles_that_slow_it": [{"over_r²SCAN's_highest_eV": {"r²SCAN": -0.05, "HSE06": 0.01, "DD-PBE0": 0.03, "HISS": 0.12}, "imaginary_wavenumber_cm⁻¹": 127, "zero-point_change_eV": 0.0, "prefactor_THz": {"100 °C": 2.6, "250 °C": 2.8, "400 °C": 2.8}}], "rates": {"100 °C": {"prefactor_THz": 2.1, "log10_of_the_rate_per_second": {"r²SCAN": 6.2, "HSE06": 6.5, "DD-PBE0": 6.6, "HISS": 6.6, "HSE06, relaxed": 6.5}, "range_in_decades": 0.5}, "250 °C": {"prefactor_THz": 2.6, "log10_of_the_rate_per_second": {"r²SCAN": 7.9, "HSE06": 8.2, "DD-PBE0": 8.2, "HISS": 8.3, "HSE06, relaxed": 8.2}, "range_in_decades": 0.3}, "400 °C": {"prefactor_THz": 2.9, "log10_of_the_rate_per_second": {"r²SCAN": 8.9, "HSE06": 9.1, "DD-PBE0": 9.1, "HISS": 9.2, "HSE06, relaxed": 9.1}, "range_in_decades": 0.3}}, "notes": ["Its rates count the other saddle given too, while the barrier and the prefactor beside them are those of r²SCAN's highest alone. A height over it is from single points at both saddles, as the search left them, with spin tested only at a narrow gap. Relaxed HSE06 takes HSE06's."]}, {"hop": "the vacancy moves", "saddles_on_the_way": 1, "film's_change": {"furthest_move": "O by 2.20 Å", "move_over_0.5_Å": "3 O, 2 Zn and 1 Ga", "bonds_broken": "1 Ga–O and 6 Zn–O", "bonds_made": "1 Ga–O and 5 Zn–O"}, "saddle": {"its_unstable_mode_moves_most": "O", "moving_O's_metals": "Sn at 1.94 Å (5 O), Zn at 1.95 Å (5 O)", "atoms_within_3.5_Å_of_the_moving_O_xyz": "O 0.00 0.00 0.00; Sn -1.84 -0.57 0.19; Zn 1.64 0.79 -0.70; O 1.19 -0.39 2.34; Zn -1.05 2.16 -1.42; O -2.18 0.28 -1.75; O 0.27 1.37 -2.51; Ga 1.33 -2.08 1.56; O -1.91 -0.62 2.22; Zn 1.48 -1.98 -1.76; Ga -0.46 0.13 3.01; O 2.61 -0.43 -1.89; O 3.26 0.31 0.47; O 2.20 -2.52 0.07; O -0.40 1.93 2.85", "imaginary_wavenumber_cm⁻¹": 156}, "end": {"metals_about_the_emptied_site": "SnZn3"}, "end_over_the_start_eV": {"r²SCAN": -0.79, "HSE06": -0.83, "DD-PBE0": -0.83, "HISS": -0.86, "HSE06, relaxed": -0.83}, "barrier_eV": {"r²SCAN": 0.53, "HSE06": 0.5, "DD-PBE0": 0.49, "HISS": 0.48, "HSE06, relaxed": 0.5}, "barrier's_range_across_methods": {"eV": 0.05, "percent_of_their_mean": 10}, "zero-point_change_eV": -0.01, "rates": {"100 °C": {"prefactor_THz": 26.0, "log10_of_the_rate_per_second": {"r²SCAN": 6.3, "HSE06": 6.7, "DD-PBE0": 6.7, "HISS": 7.0, "HSE06, relaxed": 6.6}, "range_in_decades": 0.7}, "250 °C": {"prefactor_THz": 28.0, "log10_of_the_rate_per_second": {"r²SCAN": 8.3, "HSE06": 8.6, "DD-PBE0": 8.7, "HISS": 8.8, "HSE06, relaxed": 8.6}, "range_in_decades": 0.5}, "400 °C": {"prefactor_THz": 29.0, "log10_of_the_rate_per_second": {"r²SCAN": 9.5, "HSE06": 9.7, "DD-PBE0": 9.8, "HISS": 9.9, "HSE06, relaxed": 9.7}, "range_in_decades": 0.4}}}, {"hop": "the vacancy moves", "saddles_on_the_way": 5, "film's_change": {"furthest_move": "O by 3.48 Å", "move_over_0.5_Å": "9 O, 7 Zn, 1 Sn and 1 Ga", "bonds_broken": "1 Ga–O, 1 Sn–O and 11 Zn–O", "bonds_made": "2 Ga–O, 2 Sn–O and 12 Zn–O"}, "saddle": {"its_unstable_mode_moves_most": "Ga", "moving_O's_metals": "Zn at 1.87 Å (4 O), Zn at 1.92 Å (4 O), Zn at 2.04 Å (4 O)", "atoms_within_3.5_Å_of_the_moving_O_xyz": "O 0.00 0.00 0.00; Zn 0.34 1.55 -0.98; Zn -1.00 -1.21 -1.11; Zn 1.20 -1.20 1.14; Ga -0.26 0.89 2.54; O 1.40 0.30 2.49; O -0.26 -2.52 1.55; Zn -2.07 -1.59 1.59; O -2.69 -1.47 -0.20; O -1.87 0.14 2.64; O -1.20 2.14 -2.23; O 2.94 -1.60 0.53; O 1.42 1.44 -2.75", "imaginary_wavenumber_cm⁻¹": 73}, "end": {"metals_about_the_emptied_site": "Sn2Zn2"}, "end_over_the_start_eV": {"r²SCAN": -0.76, "HSE06": -0.72, "DD-PBE0": -0.7, "HISS": -0.61, "HSE06, relaxed": -0.72}, "barrier_eV": {"r²SCAN": 0.57, "HSE06": 0.65, "DD-PBE0": 0.69, "HISS": 0.91, "HSE06, relaxed": 0.64}, "barrier's_range_across_methods": {"eV": 0.34, "percent_of_their_mean": 49}, "zero-point_change_eV": -0.06, "rates": {"100 °C": {"prefactor_THz": 31.0, "log10_of_the_rate_per_second": {"r²SCAN": 5.8, "HSE06": 4.6, "DD-PBE0": 4.1, "HISS": 1.2, "HSE06, relaxed": 4.8}, "range_in_decades": 4.6}, "250 °C": {"prefactor_THz": 24.0, "log10_of_the_rate_per_second": {"r²SCAN": 7.9, "HSE06": 7.1, "DD-PBE0": 6.7, "HISS": 4.6, "HSE06, relaxed": 7.2}, "range_in_decades": 3.3}, "400 °C": {"prefactor_THz": 21.0, "log10_of_the_rate_per_second": {"r²SCAN": 9.0, "HSE06": 8.4, "DD-PBE0": 8.1, "HISS": 6.5, "HSE06, relaxed": 8.5}, "range_in_decades": 2.5}}}]}, {"charge": "0", "start": {"vacant_O_site_in_the_perfect_film": {"its_metals_(and_how_many_O_each_has)": "Ga at 1.87 Å (4 O), Zn at 1.97 Å (4 O), Sn at 2.11 Å (6 O), Zn at 2.30 Å (5 O)", "Bader_charge_e": -1.31, "electron's_potential_energy_over_the_mean_at_O_eV": -0.28}, "trapped_electrons": {"of_the_highest_filled_level": "Ga with 3 O has 17% (and gains 0.66 e), Zn with 3 O has 15% (and gains 0.35 e), Sn with 5 O has 6% (and gains 0.28 e)", "closest_of_those_metals": "Ga–Zn at 2.59 Å, against 3.14 in the perfect film"}}, "search": "15 relaxations at neighbouring places, 16 NEBs and 15 saddles", "ionising": "It can give electrons to the conduction band. In r²SCAN the lowest such way found has its top 0.79 eV over the start. That is only an upper bound, and has no rate, since the band lies well over its true edge at this k-point. That way is lower than any hop that was found at this charge, so in r²SCAN it would probably ionise first.", "hops": [{"hop": "the vacancy moves", "saddles_on_the_way": 1, "film's_change": {"furthest_move": "O by 2.48 Å", "move_over_0.5_Å": "1 O and 1 Ga", "bonds_broken": "1 Sn–O and 1 Zn–O", "bonds_made": "1 Sn–O and 1 Zn–O"}, "saddle": {"its_unstable_mode_moves_most": "O", "moving_O's_metals": "Ga at 1.76 Å (3 O), Zn at 2.03 Å (4 O)", "atoms_within_3.5_Å_of_the_moving_O_xyz": "O 0.00 0.00 0.00; Ga 1.61 0.64 0.31; Zn -0.18 -1.91 -0.67; Sn -0.36 -1.05 2.42; Sn -1.38 2.16 -0.83; O -2.39 0.52 -1.20; O -1.46 2.19 1.19; O -0.26 -2.64 1.17; O 1.62 2.17 1.28; O 3.11 -0.26 0.11; O -0.69 -1.84 -2.48; O -2.36 -0.74 2.19; O 1.56 -3.02 -0.80", "imaginary_wavenumber_cm⁻¹": 213}, "end": {"trapped_electrons": {"of_the_highest_filled_level": "Sn with 4 O has 16% (and gains 0.69 e), Ga with 3 O has 15% (and gains 0.49 e)", "closest_of_those_metals": "Sn–Ga at 2.75 Å, against 3.46 in the perfect film"}, "metals_about_the_emptied_site": "GaSnZn"}, "end_over_the_start_eV": {"r²SCAN": -0.86, "HSE06": -0.92, "DD-PBE0": -0.93, "HISS": -0.97, "HSE06, relaxed": -0.91}, "barrier_eV": {"r²SCAN": 1.61, "HSE06": 1.87, "HSE06, relaxed": 1.81}, "barrier's_range_across_methods": {"eV": 0.26, "percent_of_their_mean": 15}, "zero-point_change_eV": -0.07, "notes": ["At the saddle, in DD-PBE0 and HISS, the electrons lie in the conduction band, so there is no value.", "At the saddle, in r²SCAN, HSE06 and relaxed HSE06, the highest filled level lies over the conduction edge or within 0.3 eV of it, so in a larger cell the band may take its electrons.", "At the saddle, in DD-PBE0 and HISS, two electrons are unpaired, though the structure was found without spin.", "At the saddle, the program warns of gap_may_close in HSE06, DD-PBE0 and HISS."]}], "notes": ["The search went on past any minimum in which its electrons stayed on the same two metals, or in the same lone pair of a Sn, Sb or Ge, and counted that as its own site."]}], "note_on_the_runs": "A run of rough relaxations has up to four, with the time of all and the steps of the longest.", "run_times": ["rough r²SCAN relaxations of a search, in our DFT code, 8 runs (164 atoms): 316 to 1,524 s each on 4 vCPUs (AMD EPYC, Intel Xeon).", "rough r²SCAN bands, with their saddles and descents, in our DFT code, 47 runs (164 atoms): 209 to 6,636 s each on 4 vCPUs (AMD EPYC, AMD EPYC 9755, Intel Xeon).", "r²SCAN saddle search and single point, in our DFT code, 5 runs (164 atoms): 216 to 384 s each on 8 vCPUs (AMD EPYC).", "single points in HSE06, DD-PBE0, HISS, with the search for lower states, in our DFT code, 8 runs (164 atoms): 41 to 275 s each on one H100.", "HSE06 saddle search and single point, in our DFT code, 4 runs (164 atoms): 29 to 39 s each on one H100.", "r²SCAN relaxation and single point, in our DFT code, 4 runs (164 atoms): 153 to 477 s each on 8 vCPUs (AMD EPYC, Intel Xeon).", "HSE06 relaxation and single point, in our DFT code, 4 runs (164 atoms): 24 to 35 s each on one H100.", "the whole cell's rough r²SCAN force constants, by finite differences, in our DFT code, 8 runs (164 atoms): 159 to 187 s each on one H100.", "single points in r²SCAN, HSE06, DD-PBE0, HISS, with the search for lower states, in our DFT code, 3 runs (164 atoms): 42 to 61 s each on one H100."]}